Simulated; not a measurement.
{"formula": "Ga7Se10", "space_group": "R32", "property": "effective masses", "method": {"name": "r²SCAN+rVV10 without spin–orbit coupling or phonons, as the bare bands' conductivity masses, averaged over each edge's carriers at 300 K", "program": "The DFT code and BoltzTraP2 26.3.1", "known_error": "We have no test on bands as narrow as its holes', whose masses depend strongly on the functional, and whose real carriers often hop as small polarons, while in our tests the electrons' masses of 12 semiconductors were 8% off HSE06's."}, "notes": ["A carrier's mass is the harmonic mean over directions.", "The distance to the next band is the least at one k-point, among the states within 0.1 eV of the edge.", "A density-of-states mass gives the effective density of states at 300 K, and can lie under the conductivity mass where a band isn't parabolic.", "Coordinates of k are in the reciprocal axes of the conventional cell.", "The remaining notes are on the crystal's structure and ground state.", "The gap in r²SCAN+rVV10 is typically 20 to 30% too narrow, by our tests."], "values": {"electron_mass_mₑ": 0.73, "electron_masses_by_direction_mₑ": {"in the ab plane": 0.8, "along c": 0.63}, "electron_density_of_states_mass_mₑ": 0.66, "effective_density_of_conduction_states_at_300_K_per_cm3": 1.3e+19, "conduction_bottom_at": "Γ", "distance_to_the_next_conduction_band_eV": 0.11, "hole_mass_mₑ": 5.8, "hole_masses_by_direction_mₑ": {"in the ab plane": 6.5, "along c": 4.7}, "hole_density_of_states_mass_mₑ": 9.0, "effective_density_of_valence_states_at_300_K_per_cm3": 6.7e+20, "valence_top_at": "near k = (0.25, 0.25, 0)", "distance_to_the_next_valence_band_eV": 0.04}, "structure": {"cell": {"a": 13.298, "c": 16.694}, "sites": [["Ga", "6c", 0, 0, 0.0733], ["Ga", "18f", 0.0047, 0.4179, 0.7494], ["Ga", "18f", 0.0794, 0.1938, 0.2713], ["Se", "6c", 0, 0, 0.3306], ["Se", "9d", 0.5861, 0, 0], ["Se", "9e", 0.1749, 0, 0.5], ["Se", "18f", 0.0311, 0.465, 0.393], ["Se", "18f", 0.0557, 0.8648, 0.1311]], "relaxed_in": "r²SCAN+rVV10", "starting_structure": "a guess, made by putting other elements into another crystal's structure, and relaxing or resizing it with learned potentials"}, "ground_state": {"method": "r²SCAN+rVV10", "program": "dft", "energy_above_hull_meV_per_atom": 3, "magnetic_order": "none"}, "run_times": {"this_property": ["r²SCAN+rVV10 single point with band energies, 7 runs (34 atoms, 3×3×3 k-mesh): from 16 s (bands at 1 k-point) to 5.6 min (bands at 254 k-points) on 16 vCPUs (AMD EPYC), summing to 19 min.", "BoltzTraP2, band interpolation and Boltzmann transport (34 atoms, 7 bands, 391 irreducible k-points): 6 s on 4 vCPUs (AMD EPYC).", "Together these used 5.2 vCPU-hours."]}}